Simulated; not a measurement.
{"series": "Reactions of VCl4 in the gas: insertion at V–Cl", "what_changes": "the other molecule", "about": "These values are gathered from the members' own records, and the series may have further members that aren't given here. A pair of members is compared in the methods that have both. The methods disagree on it if two put it in opposite orders, each by more than any stated margin, and it's otherwise too close to tell if one is within that margin. Signs are counted likewise. A percentage is null where the mean size is within the margin. Agreement between methods doesn't show that they're right.", "quantities": [{"quantity": "the reaction's enthalpy at 298 K, in kJ/mol", "methods_and_checks": ["Single points in def2-TZVPD in PySCF, on ωB97X-D3(BJ) structures (or in a few cases ωB97X-V's) that the learned potential OrbMol-v2 proposed, with harmonic thermal terms. Each is one reaction of free molecules in the gas, which was listed by rule, and the pair may react faster in another way. Against measurements on small molecules, ωB97M-V missed three of our five marks. Its reaction enthalpies are off by 7 kJ/mol on average (8%) in 27 cases with no transition metal, which passed, and by 20 (24%) in 14 with one, which missed. Its 16 rates of abstraction are off threefold on average, which passed. Its 12 other rates are off twentyfold, and their changes between like cases by 106%, which missed. The worst are its only two of transition metals: Ti(NMe2)4 with NH3 is ten million times too slow, for no known reason, and Fe(CO)4 with H2, which changes spin, 20,000 times too fast. Its 20 activation energies are off by 7 kJ/mol (42%), which missed. In that order CCSD(T), which lacks that Ti case, is off by 6%, 16%, elevenfold, eightfold and 21%. Four more cases have no calculated rate. Nearly all the rates are of silanes and germanes, and none is of Mo, W, Ru, Rh or Ir, nor of an exchange between centres, a silylation, an addition to an oxo or a transfer of O."], "members": [{"member": "VCl4 + SiCl2 → V(SiCl3)Cl3", "ωB97M-V": -131.1, "PW6B95-D3(BJ)": -127.0, "PBE0-D3(BJ)": -138.7, "r²SCAN-D4": -125.2}, {"member": "VCl4 + SiF2 → V(SiClF2)Cl3", "note": "Its own record has doubts.", "ωB97M-V": -119.3, "PW6B95-D3(BJ)": -116.4, "PBE0-D3(BJ)": -127.9, "r²SCAN-D4": -121.0}, {"member": "VCl4 + SiH2 → V(SiH2Cl)Cl3", "note": "Its own record has doubts.", "ωB97M-V": -219.9, "PW6B95-D3(BJ)": -218.6, "PBE0-D3(BJ)": -226.5, "r²SCAN-D4": -213.7}], "agreement": {"margin": 4.0, "all methods": {"on_each_member's_sign": {"agree": 3, "disagree": 0}, "on_each_pair's_order": {"agree": 3, "disagree": 0}}, "PW6B95-D3(BJ) against ωB97M-V": {"on_each_member's_sign": {"agree": 3, "disagree": 0}, "on_each_pair's_order": {"agree": 3, "disagree": 0}, "mean_difference": 2.77, "mean_absolute_difference_as_percent_of_the_mean_size": 1.8, "mean_absolute_difference_in_changes_between_members_as_percent_of_their_mean_size": 2.8}, "PBE0-D3(BJ) against ωB97M-V": {"on_each_member's_sign": {"agree": 3, "disagree": 0}, "on_each_pair's_order": {"agree": 3, "disagree": 0}, "mean_difference": -7.6, "mean_absolute_difference_as_percent_of_the_mean_size": 4.8, "mean_absolute_difference_in_changes_between_members_as_percent_of_their_mean_size": 2.0}, "r²SCAN-D4 against ωB97M-V": {"on_each_member's_sign": {"agree": 3, "disagree": 0}, "on_each_pair's_order": {"agree": 3, "disagree": 0}, "mean_difference": 3.47, "mean_absolute_difference_as_percent_of_the_mean_size": 2.9, "mean_absolute_difference_in_changes_between_members_as_percent_of_their_mean_size": 7.9}}}]}